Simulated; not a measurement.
{"material": "P-3m1 TiS₂(0001) on I4/mcm SrS₂(112)", "family": "junctions of semiconductors and insulators", "design": {"substrate": "SrS2", "film": "TiS2", "fit": 1}, "method": "One abrupt interface between two stoichiometric slabs in vacuum, at 0 K, with the film strained to the substrate. Each crystal was relaxed beforehand in r²SCAN+rVV10 in VASP. The learned potential PET-MAD ranked its faces and endings, and with D3 chose the arrangement, and but for a ferromagnet set the film's thinning and inner displacements and each slab's far face, which DFT holds as they are. r²SCAN+rVV10 in our DFT code (PAW, 480 eV, dipole correction) relaxed up to 6 Å on each side of the interface, and the same atoms of each slab alone, for up to three pairs of endings. The values are those of the pair with the highest work of separation less what its two cuts cost in the potential. Band edges are those of the unstrained bulk crystals in HSE06, plus any spin–orbit shift from r²SCAN in VASP, lined up by the atoms' potentials in each slab's middle, and followed to the interface along any field there.", "check_against_measurements": {"summary": "The valence offsets were compared with published measurements on 103 pairs, whatever face was measured, and the conduction offsets on 40, many of them derived from measured gaps. They were 0.91 and 0.93 eV off (root mean square). Half of the valence offsets were within 0.38 eV, but 19 missed by over 1 eV, and the worst by 3.9 eV. Sorted afterwards, those with a face that is said to be made neutral by a partly filled plane, or with a warning of a field, did no better than predicting no change, and those with a gap of over 6 eV were about 1.2 eV off. The work and the dipole are unchecked. About a fifth of the library was added after this comparison: most of its magnets, ordered alloys and semimetals, every crystal of over 24 atoms, and those with Pr, Nd or a noble gas.", "properties": {"valence offset": {"bar": "missed, with a mean error in a change of 0.92 eV, against a bar of 0.35 and 1.76 for predicting no change", "least_change_taken_as_resolved": "0.95 eV"}, "conduction offset": {"bar": "missed, with a mean error in a change of 0.70 eV, against a bar of 0.35 and 1.42 for predicting no change", "least_change_taken_as_resolved": "0.95 eV"}}}, "known_limit": "Our DFT code often warns that a k-mesh, which is shifted off Γ, lacks the crystal's symmetry. For 107 bulk crystals with that warning, the HSE06 gaps were within 0.1 eV of VASP's. Its effect on the slabs is untested.", "warnings": ["Nothing tests whether the two crystals would react, or whether this interface could be grown. Other faces, endings or oxygen contents can give very different values."], "caution": "Some of these results are doubtful; see the notes after them.", "substrate": {"formula": "SrS2", "space_group": "I4/mcm", "lattice_lengths_A": [6.103, 6.103, 7.635], "face": "(112)", "cells_in_the_ending": 1, "outer_planes_before_relaxing": "S, Sr₂S₂ at 0.7 Å, S at 1.4 Å, S at 2.9 Å", "hse06_gap_eV": 2.38, "spin_orbit_coupling_included": true, "bare_ionisation_energy_eV": 4.36, "bare_electron_affinity_eV": 1.98}, "film": {"formula": "TiS2", "space_group": "P-3m1", "lattice_lengths_A": [3.412, 3.412, 5.724], "face": "(0001)", "cells_in_the_ending": 1, "outer_planes_before_relaxing": "S, Ti at 1.4 Å, S at 2.8 Å", "hse06_gap_eV": 0.61, "spin_orbit_coupling_included": false, "bare_ionisation_energy_eV": 6.25, "bare_electron_affinity_eV": 5.64}, "fit": "10 cells of TiS₂(0001) on 2 of SrS₂(112), with [1-100] along [11-1], in 99.5 Å² and 204 atoms; the film is strained by +1.2% and −2.5% in the plane and +0.9% along its normal", "values": {"valence_offset_eV": -0.02, "conduction_offset_eV": -1.78, "work_of_separation_J_per_m2": 0.57, "shortest_distance_across_A": 2.83, "interface_dipole_eV": 1.88, "alignment": "between types I and II, as the two valence edges are nearly level"}, "standard_errors": {"valence_offset_eV": 0.2, "conduction_offset_eV": 0.2}, "definitions": {"valence_offset_eV": "The film's valence edge less the substrate's.", "conduction_offset_eV": "The film's conduction edge less the substrate's.", "work_of_separation_J_per_m2": "The energy to part the interface into two relaxed slabs, with the film still strained.", "shortest_distance_across_A": "The shortest distance between an atom of the substrate and one of the film.", "interface_dipole_eV": "How far joining raises the film's levels against the substrate's, from where a common vacuum level puts them.", "standard_errors": "Rough allowances for tied endings, a field in a slab or charge in r²SCAN's bands. They aren't statistical, and leave out the method's own error."}, "search": ["the learned potential PET-MAD, with D3's dispersion, relaxed 32 placings, and has a work of separation of 0.67 J/m² for this one", "SrS₂ ends, before relaxing and in one cell of its face, in S, Sr₂S₂ at 0.7 Å, S at 1.4 Å, S at 2.9 Å", "TiS₂ ends, before relaxing and in one cell of its face, in S, Ti at 1.4 Å, S at 2.8 Å"], "other_endings": [], "bonding": "shortest distance across 2.83 Å (S–S, the film's atom first); contacts within 1.17 times their covalent radii and 0.7 Å of both atoms' shortest: S–Sr 8.0 per nm² at 3.14–3.47 Å", "structure": {"cell_A": [[5.762, 0.0, 0.0], [0.0, 17.261, 0.0], [0.0, 0.0, 56.0]], "symbols": "S Sr Sr S S S S Sr Sr S S S S Sr Sr S S S S Sr Sr S S S S Sr Sr S S S S Sr Sr S S S S Sr Sr S S S S Sr Sr S S S S Sr Sr S S S S Sr Sr S S S S Sr Sr S S S S Sr Sr S S S S Sr Sr S S S S Sr Sr S S S S Ti S S Ti S S Ti S S Ti S S Ti S S Ti S S Ti S S Ti S S Ti S S Ti S S Ti S S Ti S S Ti S S Ti S S Ti S S Ti S S Ti S S Ti S S Ti S S Ti S S Ti S S Ti S S Ti S S Ti S S Ti S S Ti S S Ti S S Ti S S Ti S S Ti S S Ti S S Ti S S Ti S S Ti S S Ti S S Ti S S Ti S S Ti S S Ti S S Ti S", "substrate_atoms": 84, "positions_from_the_learned_potential_A": [[4.64, 6.47, 7.51], [0.78, 17.23, 8.33], [0.79, 4.35, 8.32], [3.7, 1.1, 8.23], [3.71, 3.22, 8.23], [3.04, 6.48, 8.87], [1.26, 2.16, 10.4], [3.38, 4.31, 11.09], [3.39, 0.01, 11.09], [0.51, 5.42, 11.11], [0.52, 7.53, 11.11], [5.45, 2.16, 11.82], [3.81, 6.47, 13.26], [0.14, 0.0, 13.96], [0.14, 4.32, 13.96], [3.02, 1.11, 13.96], [3.02, 3.21, 13.96], [2.23, 6.47, 14.66], [0.58, 2.16, 16.12], [2.67, 4.32, 16.82], [2.67, 0.0, 16.82], [5.55, 5.42, 16.82], [5.55, 7.52, 16.82], [4.76, 2.16, 17.52], [3.11, 6.47, 18.98], [5.2, 0.0, 19.68], [5.2, 4.32, 19.68], [2.32, 1.11, 19.68], [2.32, 3.21, 19.68], [1.53, 6.47, 20.38], [5.62, 2.15, 21.85], [1.96, 4.3, 22.55], [2.0, 0.0, 22.56], [4.84, 5.41, 22.52], [4.84, 7.52, 22.52], [4.09, 2.14, 23.29], [2.43, 6.47, 24.56], [4.57, 0.0, 25.56], [4.43, 4.3, 25.55], [1.61, 1.13, 25.3], [1.49, 3.21, 25.3], [0.74, 6.47, 25.75], [4.64, 15.1, 7.51], [0.78, 8.6, 8.33], [0.79, 12.98, 8.32], [3.7, 9.73, 8.23], [3.71, 11.85, 8.23], [3.04, 15.11, 8.87], [1.26, 10.79, 10.4], [3.38, 12.94, 11.09], [3.39, 8.64, 11.09], [0.51, 14.05, 11.11], [0.52, 16.16, 11.11], [5.45, 10.79, 11.82], [3.81, 15.1, 13.26], [0.14, 8.63, 13.96], [0.14, 12.95, 13.96], [3.02, 9.74, 13.96], [3.02, 11.84, 13.96], [2.23, 15.1, 14.66], [0.58, 10.79, 16.12], [2.67, 12.95, 16.82], [2.67, 8.63, 16.82], [5.55, 14.05, 16.82], [5.55, 16.16, 16.82], [4.76, 10.79, 17.52], [3.11, 15.1, 18.98], [5.2, 8.63, 19.68], [5.2, 12.95, 19.68], [2.32, 9.74, 19.68], [2.32, 11.84, 19.68], [1.53, 15.1, 20.38], [5.62, 10.79, 21.85], [2.0, 12.94, 22.56], [1.96, 8.65, 22.55], [4.89, 14.04, 22.52], [4.9, 16.15, 22.52], [4.08, 10.8, 23.29], [2.55, 15.1, 24.58], [4.42, 8.63, 25.55], [4.56, 12.93, 25.56], [1.48, 9.72, 25.3], [1.61, 11.81, 25.3], [0.87, 15.1, 25.79], [3.94, 11.65, 48.49], [4.89, 9.92, 47.07], [2.95, 9.93, 45.66], [3.88, 11.65, 42.74], [4.83, 9.93, 41.32], [2.9, 9.93, 39.9], [3.88, 11.65, 36.96], [4.83, 9.93, 35.55], [2.9, 9.93, 34.13], [3.79, 11.65, 31.22], [4.77, 9.93, 29.84], [2.85, 9.92, 28.35], [3.94, 15.1, 48.49], [4.89, 13.37, 47.07], [2.95, 13.38, 45.66], [3.88, 15.11, 42.74], [4.83, 13.38, 41.32], [2.9, 13.38, 39.9], [3.88, 15.11, 36.96], [4.83, 13.38, 35.55], [2.9, 13.38, 34.13], [3.79, 15.11, 31.25], [4.76, 13.38, 29.85], [2.83, 13.4, 28.35], [1.06, 13.38, 48.49], [2.01, 11.64, 47.07], [0.07, 11.65, 45.66], [1.0, 13.38, 42.74], [1.95, 11.65, 41.32], [0.02, 11.65, 39.9], [1.0, 13.38, 36.96], [1.95, 11.65, 35.55], [0.02, 11.65, 34.13], [0.95, 13.36, 31.2], [1.9, 11.65, 29.75], [5.69, 11.66, 28.35], [3.94, 1.29, 48.49], [4.89, 16.82, 47.07], [2.95, 16.83, 45.66], [3.88, 1.3, 42.74], [4.83, 16.83, 41.32], [2.9, 16.83, 39.9], [3.88, 1.3, 36.96], [4.83, 16.83, 35.55], [2.9, 16.83, 34.13], [3.79, 1.3, 31.22], [4.75, 16.82, 29.86], [2.83, 16.82, 28.35], [1.06, 16.83, 48.49], [2.01, 15.1, 47.07], [0.07, 15.1, 45.66], [1.0, 16.83, 42.74], [1.95, 15.11, 41.32], [0.02, 15.11, 39.9], [1.0, 16.83, 36.96], [1.95, 15.11, 35.55], [0.02, 15.11, 34.13], [0.95, 16.85, 31.2], [1.87, 15.11, 29.81], [5.66, 15.11, 28.44], [3.94, 4.75, 48.49], [4.89, 3.01, 47.07], [2.95, 3.02, 45.66], [3.88, 4.75, 42.74], [4.83, 3.02, 41.32], [2.9, 3.02, 39.9], [3.88, 4.75, 36.96], [4.83, 3.02, 35.55], [2.9, 3.02, 34.13], [3.81, 4.75, 31.23], [4.77, 3.01, 29.84], [2.85, 3.03, 28.34], [1.06, 3.02, 48.49], [2.01, 1.29, 47.07], [0.07, 1.3, 45.66], [1.0, 3.02, 42.74], [1.95, 1.3, 41.32], [0.02, 1.3, 39.9], [1.0, 3.02, 36.96], [1.95, 1.3, 35.55], [0.02, 1.3, 34.13], [0.96, 3.02, 31.19], [1.89, 1.3, 29.74], [5.69, 1.3, 28.35], [3.94, 8.2, 48.49], [4.89, 6.47, 47.07], [2.95, 6.47, 45.66], [3.88, 8.2, 42.74], [4.83, 6.48, 41.32], [2.9, 6.48, 39.9], [3.88, 8.2, 36.96], [4.83, 6.48, 35.55], [2.9, 6.48, 34.13], [3.81, 8.21, 31.23], [4.77, 6.47, 29.86], [2.86, 6.48, 28.35], [1.06, 6.47, 48.49], [2.01, 4.74, 47.07], [0.07, 4.75, 45.66], [1.0, 6.48, 42.74], [1.95, 4.75, 41.32], [0.02, 4.75, 39.9], [1.0, 6.48, 36.96], [1.95, 4.75, 35.55], [0.02, 4.75, 34.13], [0.96, 6.48, 31.2], [1.9, 4.75, 29.78], [5.71, 4.75, 28.39], [1.06, 9.93, 48.49], [2.01, 8.19, 47.07], [0.07, 8.2, 45.66], [1.0, 9.93, 42.74], [1.95, 8.2, 41.32], [0.02, 8.2, 39.9], [1.0, 9.93, 36.96], [1.95, 8.2, 35.55], [0.02, 8.2, 34.13], [0.96, 9.94, 31.19], [1.9, 8.19, 29.78], [5.71, 8.2, 28.39]], "relaxed_positions_A": [[4.64, 6.47, 7.51], [0.78, 17.23, 8.33], [0.79, 4.35, 8.32], [3.7, 1.1, 8.23], [3.71, 3.22, 8.23], [3.04, 6.48, 8.87], [1.26, 2.16, 10.4], [3.38, 4.31, 11.09], [3.39, 0.01, 11.09], [0.51, 5.42, 11.11], [0.52, 7.53, 11.11], [5.45, 2.16, 11.82], [3.81, 6.47, 13.26], [0.14, 0.0, 13.96], [0.14, 4.32, 13.96], [3.02, 1.11, 13.96], [3.02, 3.21, 13.96], [2.23, 6.47, 14.66], [0.58, 2.16, 16.12], [2.67, 4.32, 16.82], [2.67, 0.0, 16.82], [5.55, 5.42, 16.82], [5.55, 7.52, 16.82], [4.76, 2.16, 17.52], [3.11, 6.47, 18.98], [5.2, 0.0, 19.68], [5.2, 4.32, 19.68], [2.32, 1.11, 19.68], [2.32, 3.21, 19.68], [1.53, 6.47, 20.38], [5.63, 2.16, 21.86], [1.97, 4.3, 22.54], [2.02, 0.0, 22.54], [4.84, 5.42, 22.53], [4.84, 7.52, 22.53], [4.09, 2.13, 23.3], [2.43, 6.47, 24.58], [4.61, -0.0, 25.58], [4.44, 4.31, 25.56], [1.66, 1.13, 25.28], [1.51, 3.21, 25.28], [0.75, 6.47, 25.77], [4.64, 15.1, 7.51], [0.78, 8.6, 8.33], [0.79, 12.98, 8.32], [3.7, 9.73, 8.23], [3.71, 11.85, 8.23], [3.04, 15.11, 8.87], [1.26, 10.79, 10.4], [3.38, 12.94, 11.09], [3.39, 8.64, 11.09], [0.51, 14.05, 11.11], [0.52, 16.16, 11.11], [5.45, 10.79, 11.82], [3.81, 15.1, 13.26], [0.14, 8.63, 13.96], [0.14, 12.95, 13.96], [3.02, 9.74, 13.96], [3.02, 11.84, 13.96], [2.23, 15.1, 14.66], [0.58, 10.79, 16.12], [2.67, 12.95, 16.82], [2.67, 8.63, 16.82], [5.55, 14.05, 16.82], [5.55, 16.16, 16.82], [4.76, 10.79, 17.52], [3.11, 15.1, 18.98], [5.2, 8.63, 19.68], [5.2, 12.95, 19.68], [2.32, 9.74, 19.68], [2.32, 11.84, 19.68], [1.53, 15.1, 20.38], [5.63, 10.79, 21.86], [2.02, 12.94, 22.54], [1.97, 8.64, 22.54], [4.91, 14.05, 22.53], [4.91, 16.15, 22.53], [4.09, 10.81, 23.3], [2.6, 15.1, 24.58], [4.44, 8.63, 25.56], [4.61, 12.94, 25.58], [1.51, 9.73, 25.28], [1.66, 11.81, 25.28], [0.92, 15.1, 25.79], [3.93, 11.65, 48.5], [4.88, 9.92, 47.08], [2.95, 9.93, 45.66], [3.87, 11.65, 42.74], [4.82, 9.93, 41.32], [2.89, 9.93, 39.9], [3.87, 11.65, 36.97], [4.82, 9.93, 35.55], [2.89, 9.93, 34.13], [3.8, 11.65, 31.22], [4.75, 9.93, 29.83], [2.84, 9.92, 28.36], [3.93, 15.1, 48.5], [4.88, 13.37, 47.08], [2.95, 13.38, 45.66], [3.87, 15.11, 42.74], [4.82, 13.38, 41.32], [2.89, 13.38, 39.9], [3.87, 15.11, 36.97], [4.82, 13.38, 35.55], [2.89, 13.38, 34.13], [3.79, 15.11, 31.24], [4.73, 13.39, 29.83], [2.82, 13.39, 28.35], [1.05, 13.38, 48.5], [2.0, 11.64, 47.08], [0.06, 11.65, 45.66], [0.99, 13.38, 42.74], [1.94, 11.65, 41.32], [0.01, 11.65, 39.9], [0.99, 13.38, 36.97], [1.94, 11.65, 35.55], [0.01, 11.65, 34.13], [0.93, 13.36, 31.2], [1.88, 11.65, 29.77], [5.68, 11.65, 28.35], [3.93, 1.29, 48.5], [4.88, 16.82, 47.08], [2.95, 16.83, 45.66], [3.87, 1.3, 42.74], [4.82, 16.83, 41.32], [2.89, 16.83, 39.9], [3.87, 1.3, 36.97], [4.82, 16.83, 35.55], [2.89, 16.83, 34.13], [3.8, 1.3, 31.22], [4.73, 16.83, 29.83], [2.82, 16.82, 28.35], [1.05, 16.83, 48.5], [2.0, 15.1, 47.08], [0.06, 15.1, 45.66], [0.99, 16.83, 42.74], [1.94, 15.11, 41.32], [0.01, 15.11, 39.9], [0.99, 16.83, 36.97], [1.94, 15.11, 35.55], [0.01, 15.11, 34.13], [0.93, 16.85, 31.2], [1.86, 15.11, 29.83], [5.66, 15.11, 28.43], [3.93, 4.75, 48.5], [4.88, 3.01, 47.08], [2.95, 3.02, 45.66], [3.87, 4.75, 42.74], [4.82, 3.02, 41.32], [2.89, 3.02, 39.9], [3.87, 4.75, 36.97], [4.82, 3.02, 35.55], [2.89, 3.02, 34.13], [3.82, 4.75, 31.23], [4.75, 3.02, 29.83], [2.84, 3.03, 28.36], [1.05, 3.02, 48.5], [2.0, 1.29, 47.08], [0.06, 1.3, 45.66], [0.99, 3.02, 42.74], [1.94, 1.3, 41.32], [0.01, 1.3, 39.9], [0.99, 3.02, 36.97], [1.94, 1.3, 35.55], [0.01, 1.3, 34.13], [0.95, 3.01, 31.19], [1.88, 1.3, 29.77], [5.68, 1.3, 28.34], [3.93, 8.2, 48.5], [4.88, 6.47, 47.08], [2.95, 6.47, 45.66], [3.87, 8.2, 42.74], [4.82, 6.48, 41.32], [2.89, 6.48, 39.9], [3.87, 8.2, 36.97], [4.82, 6.48, 35.55], [2.89, 6.48, 34.13], [3.82, 8.2, 31.23], [4.76, 6.48, 29.84], [2.85, 6.47, 28.35], [1.05, 6.47, 48.5], [2.0, 4.74, 47.08], [0.06, 4.75, 45.66], [0.99, 6.48, 42.74], [1.94, 4.75, 41.32], [0.01, 4.75, 39.9], [0.99, 6.48, 36.97], [1.94, 4.75, 35.55], [0.01, 4.75, 34.13], [0.95, 6.47, 31.21], [1.89, 4.75, 29.8], [5.71, 4.75, 28.39], [1.05, 9.93, 48.5], [2.0, 8.19, 47.08], [0.06, 8.2, 45.66], [0.99, 9.93, 42.74], [1.94, 8.2, 41.32], [0.01, 8.2, 39.9], [0.99, 9.93, 36.97], [1.94, 8.2, 35.55], [0.01, 8.2, 34.13], [0.95, 9.93, 31.19], [1.89, 8.2, 29.8], [5.71, 8.2, 28.39]], "largest_force_eV_per_A": 0.026}, "notes_on_the_results": {"warnings": ["In r²SCAN's narrower gaps the two crystals' bands overlap, so charge that passes between them may make the offsets too small."]}, "run_times": ["structure search with the learned potential PET-MAD and D3 (204 atoms): 181 s on 16 vCPUs (Intel Xeon).", "r²SCAN+rVV10 potentials and edges of a bulk crystal in our DFT code, 2 runs (3 to 6 atoms): 5 to 9 s each on 16 vCPUs (AMD EPYC, Intel Xeon).", "HSE06 band edges of a bulk crystal in our DFT code, 2 runs (3 to 6 atoms): 10 to 12 s each on 16 vCPUs (AMD EPYC, Intel Xeon).", "r²SCAN+rVV10 relaxation of a slab in our DFT code, 3 runs (84 to 204 atoms): 70 to 629 s each on 16 vCPUs (AMD EPYC).", "r²SCAN+rVV10 single point of a slab in our DFT code, 3 runs (84 to 204 atoms): 63 to 245 s each on 16 vCPUs (AMD EPYC, Intel Xeon)."]}